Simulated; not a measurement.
{"formula": "La3PdSn3", "space_group": "C2/m", "property": "orbital make-up of the electronic states", "method": {"name": "r²SCAN, with Löwdin's projections of the states", "program": "our DFT code", "known_error": "In our tests on 61 crystals, our DFT code and VASP agreed within 0.05 eV on a centre and 1 point on a share nine times in ten, but another choice of orbitals often changes a share by 10 to 60% of itself, and typically moves a centre by 0.1 eV, or by 0.3 for an early metal's d and 0.7 for a metal's p."}, "notes": ["Our DFT code projects the states on free atoms' orbitals, made orthogonal by Löwdin's method, and our own script averages over energy, so counts and shares are approximate.", "A shell's centre is the mean energy of the middle 80% of its filled states, over all its element's atoms, and its marks are the means around their 10% and 90% points. Its count includes its share of the bonds, so a formally empty shell has one too.", "Energies are from the Fermi level, and states are counted down to −12 eV, or −17 for La 5d, Sn 5s and Sn 5p. A shell may have gaps between its marks, so its centre is a mean and needn't be a level. Weight in a distant band can pull a mark far out, and the centre too.", "Densities of states are of both spins, and are converged to about 5%, except beside narrow peaks and in dips. Those at the Fermi level are averaged over about 0.1 eV, so beside a steep edge they take in its tail.", "The rest of the states lies in shells that aren't named, such as most elements' outer s, or in no orbital, as between the atoms. Most metals' empty p shells aren't projected on, so their neighbours' counts and shares take in part of that weight.", "The d shell of La is wide enough to take in part of the neighbours' states, so its weight in the filled states and at the Fermi level can be too high.", "The f shell of La is empty in the free atom, so its count is mixed in from other states, and its weight in the filled states and at the Fermi level depends much on the projection.", "These states are calculated without spin–orbit coupling, which would split Sn 5p.", "The remaining notes are on the crystal's structure and ground state.", "r²SCAN can give a metal moments that are too large, or that the real one lacks, and can choose the wrong order."], "caution": "The crystal's structure or ground state is in some doubt; see the notes after the results.", "values": {"filled_shells": {"La 5d": {"electrons_per_atom": 2.1, "centre_eV": -1.87, "lower_mark_eV": -6.0, "upper_mark_eV": -0.3}, "La 4f": {"electrons_per_atom": 0.1, "centre_eV": -1.47, "lower_mark_eV": -4.3, "upper_mark_eV": -0.2}, "Pd 4d": {"electrons_per_atom": 9.3, "centre_eV": -3.0, "lower_mark_eV": -3.7, "upper_mark_eV": -1.8}, "Sn 5s": {"electrons_per_atom": 1.3, "centre_eV": -7.39, "lower_mark_eV": -8.6, "upper_mark_eV": -4.4}, "Sn 5p": {"electrons_per_atom": 2.8, "centre_eV": -2.12, "lower_mark_eV": -4.4, "upper_mark_eV": -0.7}}, "states_at_the_fermi_level_per_eV_per_atom": 0.61, "mean_states_per_eV_per_atom_in_ranges_from_the_fermi_level": {"−1.5 to 0 eV": 0.68, "−0.3 to 0 eV": 0.51, "0 to 0.3 eV": 0.67, "0 to 1.5 eV": 0.77}, "shares_at_the_fermi_level_percent": {"La 5d": 63, "Sn 5p": 22, "La 4f": 4, "Pd 4d": 4, "Sn 5s": 1, "the rest": 6}, "states_at_the_fermi_level_per_eV_per_atom_of_its_element": {"La 5d": 0.89, "La 4f": 0.062, "Pd 4d": 0.19, "Sn 5s": 0.02, "Sn 5p": 0.31}}, "structure": {"cell": {"a": 11.656, "b": 4.752, "c": 15.664, "beta": 110.34}, "sites": [["La", "4i", 0.0389, 0, 0.3858], ["La", "4i", 0.0991, 0, 0.9231], ["La", "4i", 0.2458, 0, 0.2345], ["Pd", "4i", 0.2496, 0, 0.609], ["Sn", "4i", 0.3598, 0, 0.4598], ["Sn", "4i", 0.3782, 0, 0.922], ["Sn", "4i", 0.4621, 0, 0.763]], "relaxed_in": "r²SCAN", "starting_structure": "a guess, made by putting other elements into a known structure and scaling its cell"}, "ground_state": {"method": "r²SCAN", "program": "our DFT code", "energy_above_hull_meV_per_atom": 14, "magnetic_order": "ferromagnetic", "kind_of_order_is_decided_in_this_method": false}, "notes_on_the_results": {"notes": ["Within 1.5 eV of the Fermi level the density of states, per eV and atom and averaged over about 0.1 eV, is highest (1.42) at the upper end of that range. Within 1.5 eV of the Fermi level it is lowest (0.46) at −0.15 eV.", "The remaining notes are on the crystal's structure and ground state.", "The magnetic order is undecided, since the lowest states are too close to rank with confidence."]}, "run_times": {"this_property": ["Our DFT code, r²SCAN single point with density of states (14 atoms, 8×8×8 k-mesh, 15×15×15 k-mesh for the density of states, spin-polarised): 12 min on 16 vCPUs (Intel Xeon)."]}}